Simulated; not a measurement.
{"formula": "FrEuSb", "space_group": "P4/nmm", "property": "Bader charges", "method": {"name": "r²SCAN+rVV10, with Bader's analysis of the density", "program": "our DFT code", "known_error": "In our tests on over 100 crystals, our DFT code's and VASP's mean charges of an element differed by 0.01 e in the median, and by about 0.3 e at most, in perchlorates, where our DFT code's match a calculation with all the electrons."}, "notes": ["A Bader charge is not an oxidation state: in a salt it's usually smaller, and in an alloy it also counts how the atoms share the space.", "Our own script averages the atoms' charges, and gives any maximum of the density on a bond between two like atoms of a non-metal or metalloid to those atoms.", "The values leave out spin–orbit coupling.", "The remaining notes are on the crystal's structure and ground state.", "Nearly all the compounds of Fr from which the hull is built are copies of like elements' compounds, so a missing competing phase is likelier than usual.", "r²SCAN can make the volume of a compound of divalent Eu 5% too small.", "r²SCAN puts europium's filled 4f states too high, so the real gap may be much wider than r²SCAN's.", "The ground state's two gaps alone don't show whether spin–orbit coupling has inverted the bands.", "With spin–orbit coupling a gap in r²SCAN+rVV10 is usually too narrow, unless the bands are inverted, so it needn't be nearer the real one than the gap without.", "r²SCAN+rVV10 can choose the wrong magnetic order, or give one to a crystal that really has none."], "structure": {"origin_choice": 2, "cell": {"a": 5.565, "c": 8.91}, "sites": [["Fr", "2c", 0.25, 0.25, 0.3685], ["Eu", "2a", 0.75, 0.25, 0], ["Sb", "2c", 0.25, 0.25, 0.8089]], "relaxed_in": "r²SCAN+rVV10", "starting_structure": "a guess, made by putting other elements into another crystal's structure, with its cell estimated from like compounds, by learned potentials and a fit to DFT's volumes"}, "values": {"mean_charges_e": {"Fr": 0.66, "Eu": 1.22, "Sb": -1.89}, "mean_basin_volumes_Å3": {"Fr": 50.1, "Eu": 25.6, "Sb": 61.4}}, "ground_state": {"method": "r²SCAN+rVV10", "program": "our DFT code", "energy_above_hull_meV_per_atom": 0, "magnetic_order": "ferromagnetic"}, "run_times": {"this_property": ["Our DFT code, r²SCAN+rVV10 single point with Bader charges (6 atoms, 256 k-points, spin-polarised): 2.2 min on 4 vCPUs (Intel Xeon)."]}}